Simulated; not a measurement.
{"reaction": "Hf(N(CH3)2)3Cp + HI → Hf(N(CH3)2)2CpI + HN(CH3)2", "what": "Protolysis in the gas: the I of HI takes the place of N(CH3)2 on Hf, and that leaves with its H.", "abbreviations": {"Cp": "cyclopentadienyl, C5H5"}, "about": "One reaction of two uncharged molecules in the gas. The first is a precursor for atomic layer or chemical vapour deposition, a fragment of one or the product of its earlier exchanges, and the other a co-reactant, etchant, by-product or radical that it may meet. Such reactions run where doses overlap, and are only analogues of those on a surface. The reaction was listed by rule, so the same pair may react faster in another way, and its molecules may never have been made. Each is taken as a monomer, though some, such as BH3 and many of Al's, dimerise. Formulas show which atoms are joined, and no multiple bonds.", "method": {"program": "PySCF 2.15.1, in Gaussian basis sets with density fitting. Elements beyond Kr have scalar-relativistic core potentials, and lighter ones no relativity.", "search": "The learned potential OrbMol-v2 searched each molecule's shapes, conformers and spins. It sought the path from random guesses with the bonds half made, and by drawing the free molecules together, and followed each saddle down on both sides. Isomers of one complex are taken to interconvert freely.", "structures": "The lowest few forms of each molecule and the lowest path's saddles were relaxed in ωB97X-D3(BJ), in def2-TZVP with def2-SVP on C and H. So were that path's intermediates, and the reactants' complex and the deepest one where the potential binds them by over 34 kJ/mol, in one whole spin. That functional also gave the harmonic vibrations (by finite differences), the dipoles, the Mayer bond orders and the Hirshfeld charges, whose free atoms are spherical, spin-restricted Hartree–Fock ones.", "energies": "Single points on those structures in def2-TZVPD, with no counterpoise correction. ωB97M-V is the main method, and each molecule has the spin that is lowest in it. Open shells are unrestricted, and so is a singlet saddle, pair's complex or molecule with a partly filled d shell, where ωB97X-D3(BJ) finds that lower. Those states were tested for stability only in that functional, from which the others start. The d⁰ molecules of Cr, Ru and Os were tested too, unless a doubt says otherwise, but are taken as open shells only where all four functionals prefer that by 8 kJ/mol or more, since exact exchange favours it. Other singlet molecules are restricted and untested. r²SCAN has no exact exchange, and usually puts barriers too low. Spin–orbit coupling is left out, but for the levels of free O, OH and halogen atoms, which are from separate first-order PBE0 runs in our DFT code.", "thermal_terms": "Ideal gases at 1 bar, of rigid rotors with unscaled harmonic vibrations, each in one conformer. The entropy of modes under about 100 cm⁻¹ is damped by Grimme's formula. All the methods share these terms.", "rates": "Transition-state theory from the free reactants over each saddle, with Eckart's tunnelling. That is in series with their meeting, as hard spheres 5 Å across, and with the products' parting, by detailed balance with such a meeting (or for a single product, with its falling apart at kT/h). They're forward rates, in the limit of high pressure, with any complex in a steady state. An error of 10 kJ/mol changes one eightfold at 300 °C. The shared entropies' error can be tenfold too, and isn't in the spread."}, "known_errors": ["Against measurements on small molecules, ωB97M-V missed three of our five marks. Its reaction enthalpies are off by 7 kJ/mol on average (8%) in 27 cases with no transition metal, which passed, and by 20 (24%) in 14 with one, which missed. Its 16 rates of abstraction are off threefold on average, which passed. Its 12 other rates are off twentyfold, and their changes between like cases by 106%, which missed. The worst are its only two of transition metals: Ti(NMe2)4 with NH3 is ten million times too slow, for no known reason, and Fe(CO)4 with H2, which changes spin, 20,000 times too fast. Its 20 activation energies are off by 7 kJ/mol (42%), which missed. In that order CCSD(T), which lacks that Ti case, is off by 6%, 16%, elevenfold, eightfold and 21%. Four more cases have no calculated rate. Nearly all the rates are of silanes and germanes, and none is of Mo, W, Ru, Rh or Ir, nor of an exchange between centres, a silylation, an addition to an oxo or a transfer of O.", "In 47 random cases with a rate, most of them small, a separate search from other random starts gave one over ten times higher in 1 (2%), by 300,000 times, and over ten times lower in 2.", "DFT refines only the potential's lowest saddle for a stage, unless that fails. "], "molecules": {"Hf(N(CH3)2)3Cp": {"spin": "singlet", "reacting_bonds": ["Hf–N 2.05 Å, order 1.04"], "charges_e": ["Hf +0.63"], "dipole_D": 0.23, "symmetry_number": 1}, "HI": {"spin": "singlet", "reacting_bonds": ["H–I 1.61 Å, order 0.99"], "dipole_D": 0.51, "symmetry_number": 1}, "Hf(N(CH3)2)2CpI": {"spin": "singlet", "reacting_bonds": ["Hf–I 2.75 Å, order 0.99"], "charges_e": ["Hf +0.54"], "dipole_D": 3.75, "symmetry_number": 1}, "HN(CH3)2": {"spin": "singlet", "reacting_bonds": ["H–N 1.01 Å, order 0.98"], "dipole_D": 1.07, "symmetry_number": 1}}, "reaction_enthalpy_at_298_K_kJ_mol": {"ωB97M-V": -107.7, "PW6B95-D3(BJ)": -114.4, "PBE0-D3(BJ)": -114.8, "r²SCAN-D4": -107.3, "range": "7.5 kJ/mol, 7% of their mean size", "signs": "agree"}, "of_which_zero_point_kJ_mol": 19.3, "reaction_entropy_at_298_K_J_mol_K": 15.8, "ωB97M-V_reaction_free_energy_at_1_bar_kJ_mol": {"100 °C": -113.9, "200 °C": -115.7, "300 °C": -117.3, "400 °C": -118.8}, "paths": [{"whole_spin": "singlet", "tries": 100, "path": "The lowest found. A lower one may exist.", "stages": [{"no_barrier": "On the potential the free reactants can fall together into the products' complex with no barrier. ωB97X-D3(BJ) single points at 19 places on that approach, from +7 to -190 kJ/mol over those molecules in their lowest spins, show none over 4 kJ/mol, though one between two of them wouldn't show, and that functional and basis tend to bind more than ωB97M-V does."}], "lowest_complexes_found": [{"what": "the products' complex", "enthalpy_over_the_free_reactants_at_298_K_kJ_mol": {"ωB97M-V": -146.0, "PW6B95-D3(BJ)": -148.4, "PBE0-D3(BJ)": -143.3, "r²SCAN-D4": -133.5, "range": "14.9 kJ/mol, 10% of their mean size", "signs": "agree"}, "entropy_at_298_K_J_mol_K": -180.5, "parting": ["Hf–N 2.52 Å, order 0.32", "H–I 2.78 Å, order 0.03"], "forming": ["Hf–I 2.86 Å, order 0.81", "H–N 1.02 Å, order 0.93"], "charge_on_the_first_reactants_atoms_e": 0.16}]}], "rates": {"no_saddle": "The methods enter only by the reaction's free energy, so their agreement says nothing of the rate's error.", "°C": [100, 200, 300, 400], "log10_rate_constant_cm3_per_molecule_and_s": {"hard spheres": [-9.6, -9.6, -9.6, -9.5]}, "ωB97M-V_log10_chance_per_collision": [0.0, 0.0, 0.0, 0.0], "ωB97M-V_limited_at_300_°C_by": "the reactants' meeting, so this is only a ceiling, and the need to line up can make the real rate far lower"}, "run_times": ["search over shapes, conformers and spins, with the learned potential OrbMol-v2, 2 runs (30 to 38 atoms): 230 to 316 s each on 16 vCPUs (AMD EPYC).", "ωB97X-D3(BJ) relaxations and vibrations, and single points in four functionals, in PySCF, 2 runs (30 to 38 atoms): 6,611 to 7,710 s each on 16 vCPUs (AMD EPYC).", "search over shapes, conformers and spins, with the learned potential OrbMol-v2, 2 runs (2 to 10 atoms): 7 to 25 s each on 4 vCPUs (AMD EPYC, Intel Xeon).", "ωB97X-D3(BJ) relaxations and vibrations, and single points in four functionals, in PySCF, 2 runs (2 to 10 atoms): 11 to 95 s each on 4 vCPUs (AMD EPYC).", "search for a reaction's path, with the learned potential OrbMol-v2 (40 atoms): 2,921 s on 16 vCPUs (AMD EPYC).", "ωB97X-D3(BJ) single points along a path, in PySCF (40 atoms): 1,102 s on 32 vCPUs (Intel Xeon).", "ωB97X-D3(BJ) relaxation of a complex, its vibrations, and single points in four functionals, in PySCF (40 atoms): 8,811 s on 32 vCPUs (AMD EPYC)."]}